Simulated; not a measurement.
{"formula": "Y4Se7S", "space_group": "P1", "property": "Seebeck coefficient against doping and temperature", "of": {"carriers": "holes"}, "method": {"name": "Boltzmann equation at a constant relaxation time, on r²SCAN's bands with spin–orbit coupling", "program": "The DFT code and BoltzTraP2 26.3.1", "known_error": "In our tests on 18 doped crystals with gaps under 1 eV in r²SCAN, it missed 76 measured coefficients by 24 μV/K in the median, and nine in ten by under 100."}, "notes": ["BoltzTraP2 interpolated the bands from 558 k-points that symmetry leaves distinct, and misses further points near the edges by about 16 meV.", "Each mass is that of one parabolic band with as many holes and the same conductivity or Seebeck coefficient. Those are of the holes alone, and count the undoped crystal's own among them.", "While one sign of carrier conducts, the coefficient depends on how the relaxation time changes with energy, and not on its length. The second set of values has scattering in proportion to the density of states, which in doped crystals missed measurements by more, nearly always falling short, and sometimes had the wrong sign.", "The highest power factor is sought among the dopings of 10¹⁷ to 10²¹ per cm³ that give the coefficient the carriers' own sign, and leave the Fermi level within 0.5 eV of the gap.", "Doping only moves the Fermi level in the static crystal's bands, which is crude at 10²¹ per cm³. Phonon drag and polarons are left out, and whether the crystal can be so doped or so heated isn't calculated."], "caution": "Some of these results are doubtful; see the notes after them.", "structure": {"cell": {"a": 4.058, "b": 8.234, "c": 8.212, "alpha": 90.2, "beta": 90.03, "gamma": 89.95}, "sites": [["Y", "1a", 0, 0, 0], ["Y", "1a", 0.048, 0.4998, 0.0102], ["Y", "1a", 0.4837, 0.7602, 0.56], ["Y", "1a", 0.5585, 0.2475, 0.5589], ["Se", "1a", 0.0297, 0.5008, 0.6534], ["Se", "1a", 0.0865, 0.2452, 0.2865], ["Se", "1a", 0.4632, 0.0058, 0.2798], ["Se", "1a", 0.5132, 0.753, 0.9127], ["Se", "1a", 0.5291, 0.2503, 0.9126], ["Se", "1a", 0.578, 0.5081, 0.282], ["Se", "1a", 0.9532, 0.7476, 0.2858], ["S", "1a", 0.0103, 0.0001, 0.6514]], "relaxed_in": "r²SCAN", "starting_structure": "a guess, made by putting other elements into another crystal's structure, and relaxing or resizing it with learned potentials"}, "values": {"seebeck_coefficient_microvolt_per_K": null}, "ground_state": {"method": "r²SCAN", "program": "dft", "energy_above_hull_meV_per_atom": 34, "magnetic_order": "none"}, "notes_on_the_results": {"notes": ["The interpolation misses further points near the edges by about 16 meV, which is more than our check allows. So the figures are only a guide, and aren't counted as this crystal's values.", "The undoped crystal's own electrons and holes change the coefficient by 10 μV/K or more up to 10¹⁸ per cm³ at 300 K, up to 10¹⁹ at 600 K and up to 10²⁰ at 900 K, and the second set's often at heavier doping and lower temperature too. Those values hang on the gap, and on giving electrons and holes the same relaxation time. r²SCAN usually makes a gap too narrow.", "The bands have a gap of 0.15 eV, against a gap of 0.16 eV without spin–orbit coupling.", "Within 0.3 eV of their top, the valence bands have maxima at the zone-boundary point k = (0.5, 0.5, −0.5) (one valley) and at the zone-boundary point k = (0.5, 0.5, −0.5) (one valley, 0.02 eV lower). Here k is in the reciprocal axes of the conventional cell. Valleys with a barrier of under 15 meV between them count as one.", "The undoped values hang on the gap, and the coefficient above all on the assumption that electrons and holes have the same relaxation time. At 300, 600 and 900 K the two sets disagree even in its sign, so the bands alone don't settle it.", "The values without an axis are for grains of all orientations side by side. In so low a symmetry the axes are the conductivity's principal ones, which are found anew at each doping and temperature. It can conduct under 5% as well along the third as it does at best, so the coefficient there is of little use, and a few carriers of the other sign can set it.", "The remaining notes are on the crystal's structure and ground state.", "In r²SCAN, a gap as narrow as this crystal's is often half the real one, or less."]}, "run_times": {"this_property": ["r²SCAN+SOC single point with band energies, 5 runs (12 atoms, 64 k-points): from 90 s (bands at 74 k-points) to 2.5 min (bands at 132 k-points) on 16 vCPUs (Intel Xeon), summing to 11 min.", "BoltzTraP2, band interpolation and Boltzmann transport (12 atoms, 10 bands, 558 irreducible k-points): 5 s on 4 vCPUs (Intel Xeon).", "BoltzTraP2, band interpolation and search for valleys (12 atoms, 10 bands, 558 irreducible k-points): 4 s on 4 vCPUs (Intel Xeon).", "Together these used 2.8 vCPU-hours."]}}